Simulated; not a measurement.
{"formula": "La3Ge2S8Cl", "space_group": "C2/c", "property": "Bader charges", "method": {"name": "r²SCAN, with Bader's analysis of the density", "program": "our DFT code", "known_error": "In our tests on over 100 crystals, our DFT code's and VASP's mean charges of an element differed by 0.01 e in the median, and by about 0.3 e at most, in perchlorates, where our DFT code's match a calculation with all the electrons."}, "notes": ["Sites are numbered by element in the order of the structure's list, and are given only where an element's atoms differ by 0.05 e or more.", "A Bader charge is not an oxidation state: in a salt it's usually smaller, and in an alloy it also counts how the atoms share the space.", "Our own script averages the atoms' charges, and gives any maximum of the density on a bond between two like atoms of a non-metal or metalloid to those atoms.", "The remaining notes are on the crystal's structure and ground state.", "The gap in r²SCAN is typically 20 to 30% too narrow, by our tests."], "structure": {"cell": {"a": 15.943, "b": 7.872, "c": 11.18, "beta": 98.17}, "sites": [["La", "4e", 0, 0.1299, 0.25], ["La", "8f", 0.1936, 0.379, 0.6828], ["Ge", "8f", 0.1586, 0.0335, 0.0261], ["S", "8f", 0.0633, 0.1633, 0.5437], ["S", "8f", 0.1459, 0.0904, 0.8318], ["S", "8f", 0.1466, 0.2533, 0.1438], ["S", "8f", 0.2138, 0.4263, 0.4138], ["Cl", "4e", 0, 0.4978, 0.25]], "relaxed_in": "r²SCAN", "starting_structure": "a guess, made by putting other elements into another crystal's structure, and relaxing or resizing it with learned potentials"}, "values": {"mean_charges_e": {"La": 2.01, "Ge": 1.44, "S": -1.02, "Cl": -0.75}, "charges_of_unlike_sites_e": {"S1": -0.98, "S2": -1.05, "S3": -1.03, "S4": -1.03}, "mean_basin_volumes_Å3": {"La": 21.1, "Ge": 11.9, "S": 27.8, "Cl": 33.9}}, "ground_state": {"method": "r²SCAN", "program": "our DFT code", "energy_above_hull_meV_per_atom": 0, "magnetic_order": "none"}, "run_times": {"this_property": ["Our DFT code, r²SCAN single point with Bader charges (28 atoms, 64 k-points): 43 s on 16 vCPUs (Intel Xeon)."]}}